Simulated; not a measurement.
{"series": "Adsorption of aromatic rings on Si₀.₅Ge₀.₅(100)-(2×1), with one H on each dimer atom", "what_changes": "the ring", "about": "These values are gathered from the members' own records, and the series may have further members that aren't given here. A pair of members is compared in the methods that have both. The methods disagree on it if two put it in opposite orders, each by more than any stated margin, and it's otherwise too close to tell if one is within that margin. Signs are counted likewise. A percentage is null where the mean size is within the margin. Agreement between methods doesn't show that they're right.", "quantities": [{"quantity": "adsorption energy, in eV", "methods_and_checks": ["Plane-wave PAW DFT, with one adsorbate in a periodic slab's cell. A learned potential proposed the poses, r²SCAN+rVV10 relaxed the best, and the other functionals took its lowest structure, which they relaxed again on metals and left as it was elsewhere, so another form may be lower in them. Each value is for the lowest structure found in which the adsorbate stays whole, counted from the clean slab and the free adsorbate, and is negative for binding. A member that reacted in every start, or in effect in its lowest structure, is missing. Reactions weren't searched for and no barrier was calculated, so a member with no remark on a lower product may be only metastable too. Members can also differ in their cell, as each one's coverage shows, and unlike surfaces in their slab's thickness and in how fully they're ended."], "members": [{"member": "C6H6", "note": "0.8 per nm²; no bond to the surface; its class is unchecked against measurements", "r²SCAN+rVV10": -0.28, "rev-vdW-DF2": -0.28, "RPBE-D3": -0.31, "HSE06-D3": -0.39, "ωB97M-V": -0.35}, {"member": "pyridine", "note": "0.8 per nm²; no bond to the surface; its class is unchecked against measurements", "r²SCAN+rVV10": -0.32, "rev-vdW-DF2": -0.29, "RPBE-D3": -0.29, "HSE06-D3": -0.37, "ωB97M-V": -0.38}, {"member": "pyrrole", "note": "0.8 per nm²; no bond to the surface; its class is unchecked against measurements", "r²SCAN+rVV10": -0.32, "rev-vdW-DF2": -0.31, "RPBE-D3": -0.32, "HSE06-D3": -0.4, "ωB97M-V": -0.37}, {"member": "thiophene", "note": "0.8 per nm²; no bond to the surface; its class is unchecked against measurements", "r²SCAN+rVV10": -0.31, "rev-vdW-DF2": -0.3, "RPBE-D3": -0.33, "HSE06-D3": -0.44, "ωB97M-V": -0.4}, {"member": "imidazole", "note": "0.8 per nm²; no bond to the surface; its class is unchecked against measurements", "r²SCAN+rVV10": -0.33, "rev-vdW-DF2": -0.33, "RPBE-D3": -0.32, "HSE06-D3": -0.4, "ωB97M-V": -0.38}, {"member": "triazole", "note": "0.8 per nm²; no bond to the surface; its class is unchecked against measurements", "r²SCAN+rVV10": -0.3, "rev-vdW-DF2": -0.28, "RPBE-D3": -0.26, "HSE06-D3": -0.33, "ωB97M-V": -0.37}, {"member": "benzotriazole", "note": "0.8 per nm²; no bond to the surface; its class is unchecked against measurements", "r²SCAN+rVV10": -0.43, "rev-vdW-DF2": -0.41, "RPBE-D3": -0.42, "HSE06-D3": -0.54, "ωB97M-V": -0.51}], "agreement": {"margin": 0.05, "all methods": {"on_each_member's_sign": {"agree": 7, "disagree": 0}, "on_each_pair's_order": {"agree": 6, "disagree": 0, "too_close_to_tell": 15}}, "rev-vdW-DF2 against r²SCAN+rVV10": {"on_each_member's_sign": {"agree": 7, "disagree": 0}, "on_each_pair's_order": {"agree": 6, "disagree": 0, "too_close_to_tell": 15}, "mean_difference": 0.0129, "mean_absolute_difference_as_percent_of_the_mean_size": 3.9, "mean_absolute_difference_in_changes_between_members_as_percent_of_their_mean_size": null}, "RPBE-D3 against r²SCAN+rVV10": {"on_each_member's_sign": {"agree": 7, "disagree": 0}, "on_each_pair's_order": {"agree": 6, "disagree": 0, "too_close_to_tell": 15}, "mean_difference": 0.00571, "mean_absolute_difference_as_percent_of_the_mean_size": 6.1, "mean_absolute_difference_in_changes_between_members_as_percent_of_their_mean_size": null}, "HSE06-D3 against r²SCAN+rVV10": {"on_each_member's_sign": {"agree": 7, "disagree": 0}, "on_each_pair's_order": {"agree": 6, "disagree": 0, "too_close_to_tell": 15}, "mean_difference": -0.0829, "mean_absolute_difference_as_percent_of_the_mean_size": 25.3, "mean_absolute_difference_in_changes_between_members_as_percent_of_their_mean_size": null}, "ωB97M-V against r²SCAN+rVV10": {"on_each_member's_sign": {"agree": 7, "disagree": 0}, "on_each_pair's_order": {"agree": 6, "disagree": 0, "too_close_to_tell": 15}, "mean_difference": -0.0671, "mean_absolute_difference_as_percent_of_the_mean_size": 20.5, "mean_absolute_difference_in_changes_between_members_as_percent_of_their_mean_size": null}}}]}